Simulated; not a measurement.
{"formula": "Hf3TiPt4", "space_group": "Pm", "property": "plasma frequency and Fermi velocity", "method": {"name": "r²SCAN", "program": "The DFT code and BoltzTraP2 26.3.1", "known_error": "In our tests on 28 metals, its plasma frequencies missed the measured ones by 13% in the median and were mostly too high, most of all in the magnets Fe and FeSn, at 1.7 and 2.6 times the measured."}, "notes": ["BoltzTraP2 interpolated the bands from 2816 irreducible k-points. The sums over the Fermi surface are at 300 K, without spin–orbit coupling. The plasma frequency is Drude's, unscreened. All electrons are taken to have one mean free path λ, which isn't calculated. Correlations that make electrons heavier are left out."], "structure": {"cell": {"a": 5.383, "b": 4.33, "c": 6.199, "beta": 90.96}, "sites": [["Hf", "1a", 0, 0, 0], ["Hf", "1a", 0.2149, 0, 0.4988], ["Hf", "1b", 0.5068, 0.5, 0.8523], ["Ti", "1b", 0.7174, 0.5, 0.3484], ["Pt", "1a", 0.5264, 0, 0.14], ["Pt", "1a", 0.6981, 0, 0.6162], ["Pt", "1b", 0.019, 0.5, 0.7151], ["Pt", "1b", 0.1938, 0.5, 0.2218]], "relaxed_in": "r²SCAN", "starting_structure": "a guess, made by putting other elements into another crystal's structure, and relaxing or resizing it with learned potentials"}, "values": {"plasma_frequency_eV": 3.02, "rms_fermi_velocity_1e5_m_per_s": 3.21, "resistivity_times_mean_free_path_1e-16_ohm_m2": 18.7, "lowest_plasma_frequency_eV": 2.75, "highest_plasma_frequency_eV": 3.45, "resistivity_times_mean_free_path_along_best_axis_1e-16_ohm_m2": 15.4, "resistivity_times_mean_free_path_along_worst_axis_1e-16_ohm_m2": 21.4}, "ground_state": {"method": "r²SCAN", "program": "dft", "energy_above_hull_meV_per_atom": 27, "magnetic_order": "none"}, "notes_on_the_results": {"notes": ["The plasma frequency is 3.45 eV at 5° from c, 2.81 along b and 2.75 at 5° from the normal to the bc plane, with a root mean square of 3.02. On their own k-mesh, these sums have 0.61 states per eV and atom at the Fermi level.", "The resistivity times λ is 15.4 × 10⁻¹⁶ Ω m² at 7° from c, 20.4 along b and 21.4 at 7° from the normal to the bc plane, with a harmonic mean of 18.7."]}, "run_times": {"this_property": ["r²SCAN single point with band energies, 8 runs (8 atoms, 300 k-points): from 13 s (bands at 151 k-points) to 50 s (bands at 1,408 k-points) on 16 vCPUs (AMD EPYC), summing to 4.3 min.", "BoltzTraP2, band interpolation and Boltzmann transport, 4 runs (8 atoms, 5 bands): from 3 s (151 irreducible k-points) to 43 s (2,816 irreducible k-points) on 4 vCPUs (AMD EPYC), summing to 56 s.", "Together these used 72 vCPU-minutes."]}}